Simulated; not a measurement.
{"series": "Adsorption of Si2Cl6 on β-Si₃N₄(0001)", "what_changes": "how the surface is ended", "about": "These values are gathered from the members' own records, and the series may have further members that aren't given here. A pair of members is compared in the methods that have both. The methods disagree on it if two put it in opposite orders, each by more than any stated margin, and it's otherwise too close to tell if one is within that margin. Signs are counted likewise. A percentage is null where the mean size is within the margin. Agreement between methods doesn't show that they're right.", "quantities": [{"quantity": "adsorption energy, in eV", "methods_and_checks": ["Plane-wave PAW DFT, with one adsorbate in a periodic slab's cell. A learned potential proposed the poses, r²SCAN+rVV10 relaxed the best, and the other functionals took its lowest structure, which they relaxed again on metals and left as it was elsewhere, so another form may be lower in them. Each value is for the lowest structure found in which the adsorbate stays whole, counted from the clean slab and the free adsorbate, and is negative for binding. A member that reacted in every start, or in effect in its lowest structure, is missing. Reactions weren't searched for and no barrier was calculated, so a member with no remark on a lower product may be only metastable too. Members can also differ in their cell, as each one's coverage shows, and unlike surfaces in their slab's thickness and in how fully they're ended."], "members": [{"member": "bare β-Si₃N₄(0001)", "note": "0.7 per nm²; Si bonded to the surface's N at 1.75 Å, with 1 Si–Cl bond much stretched; counted from a metastable form of the clean slab; the search also met a lower product of a reaction, at -7.29 eV in r²SCAN+rVV10; its class is unchecked against measurements; its own record has a doubt", "r²SCAN+rVV10": -3.81, "rev-vdW-DF2": -3.44, "RPBE-D3": -2.94, "HSE06-D3": -4.45, "ωB97M-V": -4.09}, {"member": "β-Si₃N₄(0001) with 6.0 F and 6.0 NH per nm²", "note": "0.7 per nm²; no bond to the surface; its class is unchecked against measurements", "r²SCAN+rVV10": -0.59, "rev-vdW-DF2": -0.48, "RPBE-D3": -0.48, "HSE06-D3": -0.69, "ωB97M-V": -0.66}, {"member": "β-Si₃N₄(0001) with 6.0 NH₂ and 6.0 NH per nm²", "note": "0.7 per nm²; Si bonded to the surface's N at 1.74 Å, hydrogen-bonded, with 1 N–H bond of the slab opened; its class is unchecked against measurements", "r²SCAN+rVV10": -0.88, "rev-vdW-DF2": -0.73, "RPBE-D3": -0.72, "HSE06-D3": -1.12, "ωB97M-V": -0.97}, {"member": "β-Si₃N₄(0001) with 6.0 OH and 6.0 NH per nm²", "note": "0.7 per nm²; Si bonded to the surface's O at 1.65 Å, hydrogen-bonded, with 1 Si–Cl bond much stretched, with 1 O–H bond of the slab opened; counted from a metastable form of the clean slab; its class is unchecked against measurements; its own record has a doubt", "r²SCAN+rVV10": -0.92, "rev-vdW-DF2": -0.72, "RPBE-D3": -0.51, "HSE06-D3": -1.05, "ωB97M-V": -1.05}], "agreement": {"margin": 0.05, "all methods": {"on_each_member's_sign": {"agree": 4, "disagree": 0}, "on_each_pair's_order": {"agree": 4, "disagree": 1, "too_close_to_tell": 1}}, "rev-vdW-DF2 against r²SCAN+rVV10": {"on_each_member's_sign": {"agree": 4, "disagree": 0}, "on_each_pair's_order": {"agree": 5, "disagree": 0, "too_close_to_tell": 1}, "mean_difference": 0.208, "mean_absolute_difference_as_percent_of_the_mean_size": 13.4, "mean_absolute_difference_in_changes_between_members_as_percent_of_their_mean_size": 8.6}, "RPBE-D3 against r²SCAN+rVV10": {"on_each_member's_sign": {"agree": 4, "disagree": 0}, "on_each_pair's_order": {"agree": 4, "disagree": 0, "too_close_to_tell": 2}, "mean_difference": 0.388, "mean_absolute_difference_as_percent_of_the_mean_size": 25.0, "mean_absolute_difference_in_changes_between_members_as_percent_of_their_mean_size": 26.1}, "HSE06-D3 against r²SCAN+rVV10": {"on_each_member's_sign": {"agree": 4, "disagree": 0}, "on_each_pair's_order": {"agree": 5, "disagree": 0, "too_close_to_tell": 1}, "mean_difference": -0.278, "mean_absolute_difference_as_percent_of_the_mean_size": 17.9, "mean_absolute_difference_in_changes_between_members_as_percent_of_their_mean_size": 17.8}, "ωB97M-V against r²SCAN+rVV10": {"on_each_member's_sign": {"agree": 4, "disagree": 0}, "on_each_pair's_order": {"agree": 5, "disagree": 0, "too_close_to_tell": 1}, "mean_difference": -0.142, "mean_absolute_difference_as_percent_of_the_mean_size": 9.2, "mean_absolute_difference_in_changes_between_members_as_percent_of_their_mean_size": 6.9}}}]}